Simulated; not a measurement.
{"formula": "Ba3SrBiO6", "space_group": "R-3", "property": "pair of antisites", "of": {"defect": "Bi and Sr on each other's sites", "charge": 0}, "method": {"name": "r²SCAN supercell, relaxed in a fixed cell", "program": "dft", "known_error": "It wasn't checked against measurement; in our tests larger cells changed it by up to 0.52 eV, and may change it by more where the two atoms aren't neighbours or leave their sites."}, "notes": ["Two nearby atoms of unlike elements, from among Ba, Bi and Sr, were exchanged in a supercell of 66 atoms that repeats every 10.6 Å, and all atoms were relaxed in the fixed cell.", "Only the neutral defect was calculated, though in a crystal with a gap a charged one may cost less.", "An element's sites are numbered in the order in which the structure lists them.", "The values leave out spin–orbit coupling."], "values": {"energy_to_exchange_two_nearby_atoms_eV": 0.22}, "structure": {"cell": {"a": 10.605, "c": 12.554}, "sites": [["Ba", "18f", 0.0043, 0.3608, 0.2489], ["Sr", "6c", 0, 0, 0.2524], ["Bi", "3a", 0, 0, 0], ["Bi", "3b", 0, 0, 0.5], ["O", "18f", 0.0183, 0.1858, 0.3837], ["O", "18f", 0.0273, 0.8525, 0.899]], "relaxed_in": "r²SCAN", "starting_structure": "a guess, made by putting other elements into another crystal's structure, and relaxing or resizing it with learned potentials"}, "ground_state": {"method": "r²SCAN", "program": "dft", "energy_above_hull_meV_per_atom": 7, "magnetic_order": "none"}, "notes_on_the_results": {"notes": ["The cheapest pair is Bi1–Sr (3.17 Å), whose exchange takes 0.22 eV.", "The mean distance to the atoms that were nearest to each site goes from 2.14 to 2.45 Å with Sr on Bi1's site (6 O) and from 2.53 to 2.49 Å with Bi on Sr's site (6 O, which end at 2.17 to 2.81 Å). Those atoms are each site's nearest before the swap, and needn't be so afterwards. The distances that shorten by 0.4 Å or more, to under 3.6 Å, are 6 O–O from 3.47 to 3.02 Å.", "The crystal's gap in r²SCAN is 0.77 eV, and the swap leaves no level deep in it, and no free electrons or holes.", "A learned potential (PET-OMat) gave DFT its first guesses, and found no other low minimum by pushing the atoms around this pair, leaving aside any in which it goes back. Also relaxed: Bi2–Sr (3.11 Å), 0.21 eV higher; Ba–Sr (3.80 Å), 0.52 eV higher; Ba–Sr (3.96 Å), 0.52 eV higher; Ba–Sr (4.04 Å), 0.54 eV higher. Further pairs were relaxed only with that potential, which puts Ba–Bi2 (3.53 Å) and Ba–Bi1 (3.60 Å) higher, though it can misrank them.", "The remaining notes are on the crystal's structure and ground state.", "At its size, the gap in r²SCAN is typically 20 to 40% too narrow, by our tests, and can be under half the real one."]}, "run_times": {"this_property": ["The learned potential PET-OMat, relaxations of a supercell with an antisite pair (66 atoms, 7 defect positions): 33 s on 16 vCPUs (Intel Xeon).", "r²SCAN relaxation in a fixed cell, 6 runs (66 atoms, 9 k-points): from 44 s (9 steps) to 2.1 min (11 steps) on 16 vCPUs, summing to 7.1 min.", "r²SCAN single point, 11 runs (66 atoms): from 28 s to 93 s (both of those: 9 k-points, spin-polarised) on 16 vCPUs (Intel Xeon), summing to 9.9 min.", "r²SCAN single point (22 atoms, 27 k-points): 15 s on 4 vCPUs (Intel Xeon).", "Together these used 4.7 vCPU-hours.", "Its runs, timed or not, include those on the perfect crystal."]}}